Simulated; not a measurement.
{"subject": "Diffusion of Cu in place of Al, with one Al vacancy, along the Σ3 (111)[1-10] symmetric tilt boundary of IrAl (CsCl type)", "series": ["Vacancies, alone or with a guest, diffusing along the Σ3 (111)[1-10] symmetric tilt boundary of IrAl (CsCl type), in which the moving element changes", "Diffusion of Cu in place of Al, with one Al vacancy, along grain boundaries of IrAl (CsCl type), in which the boundary changes"], "method": "Plane-wave PAW r²SCAN, at a cutoff of 570 eV, with no spin–orbit coupling, zero-point energy, tunnelling or entropy. The periodic cell has 128 sites and one defect, 8.5 Å from its images. Its size is fixed, as are the atoms at its second boundary, 14.5 Å away. The perfect crystal's cell has 128 sites, and meshes that are about as dense. The perfect crystal's lowest form was also relaxed in r²SCAN in a cell of 432 sites. That changes its lowest energy by -0.23 eV in r²SCAN, and the segregation energies count from there. PBEsol and RPBE take r²SCAN's change. The perfect crystal's barriers are still the smaller cell's. A learned potential proposed the defect's forms and the hops between them, some of several atoms at once, within about 4.5 Å of the boundary. An optimiser of ours then relaxed on r²SCAN's forces the forms that might be lowest, and the forms and saddles of the lowest routes, aiming at 0.03 eV/Å, on 6 k-points and with a Gaussian smearing of 0.25 eV. Those runs had no spin. Hops in which atoms pass from site to site in a ring round the cell, or that take an antisite about half its width from the rest of the defect, were left out. Each relaxed hop was traced from end to end, in steps that move no atom by more than about 1 Å, so a short one may have no points but its ends and its top. No frequencies were calculated. Each energy is a single point on 32 k-points, with a search for lower electronic states, extrapolated from a smearing of 0.15 eV. There the program solves a few k-points and interpolates to the rest, and the search's trials take a coarser mesh. The other methods are such single points on r²SCAN's deciding structures, on 32 k-points, scaled to their own volume of IrAl: PBEsol (360 eV, lengths × 0.9984) and RPBE (360 eV, lengths × 1.0128). Lengths, charges and moments are r²SCAN's. A route is a chain of hops that carries Cu on without end, at least partly along the named direction, and its migration barrier is its highest point over that defect's lowest form. A guest and its vacancy or extra atom travel together, within about half the cell's width, so routes on which they part are left out. Of the host's atoms only Al was sent from site to site, so forms and routes with antisites weren't sought, though any that turned up count. They could raise or lower the barrier. Each migration barrier counts from the lowest state in its own cell, so where the boundary binds the mover it can have a higher one than the crystal and still carry more.", "known_errors": "In random cases without a gap, a second search, twice as hard and on another potential, changed the easiest direction's value by 0.03 eV on average (2% of the mean value), and by over 0.1 eV in 4 of 32, and the other direction's by 0.02 eV on average (1% of the mean value), and by over 0.1 eV in 3 of 32. In tests, mostly of metals' grain boundaries, a new search in a cell of about twice the area changed the easiest direction's value by 0.15 eV on average (8% of the mean value), and by over 0.1 eV in 7 of 12, and the other direction's by 0.13 eV on average (6% of the mean value), and by over 0.1 eV in 3 of 11. One ordered boundary or interface at 0 K isn't a real one, which is more disordered and has many routes. Perfect IrAl is barely stable against vacancies, and in r²SCAN slightly unstable. ", "lab_check": "Too few measurements could be compared to pass or fail our migration barriers in conducting compounds. The mean error of r²SCAN was 1.56 eV for 3 loosely measured activation energies of guests in films of TiN (205% of their size, with all of ours too high). Such measurements disagree widely, and a film may have open gaps between its grains.", "clean_boundary": {"method": "r²SCAN", "crystal": "CsCl type", "sigma": 3, "disorientation_deg": 60.0, "energy_J_m2": 1.556, "excess_volume_A": 0.63, "work_of_separation_J_m2": 3.53, "roomiest_hole_radius_A": 2.11, "roomiest_hole_radius_in_the_bulk_A": 1.67, "repeat_in_coincidence_cells": 1, "found_by": "A search of 949 trials on interatomic potentials, ranked by the learned PET-MAD, varied the grains' slide, the boundary's number of atoms and its repeat, at the crystal's composition. r²SCAN relaxed the lowest candidates, and this is the lowest of those that ended soundly, or the simplest that ties with it."}, "in_the_perfect_crystal": [{"defect": "Cu in place of Al, with one Al vacancy", "searched": {"PET-MAD": {"starts": 20, "forms": 5, "paths": 5}, "r²SCAN": {"forms": 5, "paths": 2}}, "forms": [{"form": "A", "Cu": {"neighbours_A": {"Ir": [2.62, 2.62, 2.62, 2.62, 2.62, 2.62, 2.62, 2.62], "Al": [2.95, 2.95, 2.95, 2.96, 2.97, 2.97]}, "next_atom_beyond_those_A": 4.23, "Voronoi_volume_A3": 13.6, "from_the_nearest_Al_site_A": 0.0, "Bader_charge_e": 0.28}, "emptiest_Al_site_before_it_was_emptied": {"neighbours_A": {"Ir": [2.59, 2.59, 2.59, 2.59, 2.59, 2.59, 2.59, 2.59], "Al": [2.99, 2.99, 2.99, 2.99, 2.99, 2.99]}, "next_atom_beyond_those_A": 4.23, "Voronoi_volume_A3": 13.4}, "nearest_atom_to_that_site_now_A": 2.59, "Cu_to_that_A": 6.69, "over_the_lowest_form_eV": {"r²SCAN": 0.0}}, {"form": "B", "Cu": {"neighbours_A": {"Ir": [2.61, 2.61, 2.62, 2.62, 2.62, 2.62, 2.63, 2.63], "Al": [2.93, 2.93, 2.95, 2.95, 2.96, 2.96]}, "next_atom_beyond_those_A": 4.21, "Voronoi_volume_A3": 13.6, "from_the_nearest_Al_site_A": 0.01, "Bader_charge_e": 0.28}, "emptiest_Al_site_before_it_was_emptied": {"neighbours_A": {"Ir": [2.59, 2.59, 2.59, 2.59, 2.59, 2.59, 2.59, 2.59], "Al": [2.99, 2.99, 2.99, 2.99, 2.99, 2.99]}, "next_atom_beyond_those_A": 4.23, "Voronoi_volume_A3": 13.4}, "nearest_atom_to_that_site_now_A": 2.58, "Cu_to_that_A": 4.22, "over_the_lowest_form_eV": {"r²SCAN": 0.07}}, {"form": "C", "Cu": {"neighbours_A": {"Ir": [2.61, 2.61, 2.61, 2.61, 2.61, 2.61, 2.61, 2.61], "Al": [2.95, 2.95, 2.95, 2.95, 3.02, 3.02]}, "next_atom_beyond_those_A": 4.22, "Voronoi_volume_A3": 13.5, "from_the_nearest_Al_site_A": 0.0, "Bader_charge_e": 0.29}, "emptiest_Al_site_before_it_was_emptied": {"neighbours_A": {"Ir": [2.59, 2.59, 2.59, 2.59, 2.59, 2.59, 2.59, 2.59], "Al": [2.99, 2.99, 2.99, 2.99, 2.99, 2.99]}, "next_atom_beyond_those_A": 4.23, "Voronoi_volume_A3": 13.4}, "nearest_atom_to_that_site_now_A": 2.59, "Cu_to_that_A": 5.99, "over_the_lowest_form_eV": {"r²SCAN": 0.09}}, {"form": "D", "Cu": {"neighbours_A": {"Ir": [2.59, 2.59, 2.59, 2.59, 2.64, 2.64, 2.64, 2.64], "Al": [2.94, 2.94, 2.94, 2.94, 3.0]}, "next_atom_beyond_those_A": 4.15, "Voronoi_volume_A3": 13.8, "from_the_nearest_Al_site_A": 0.04, "Bader_charge_e": 0.27}, "emptiest_Al_site_before_it_was_emptied": {"neighbours_A": {"Ir": [2.59, 2.59, 2.59, 2.59, 2.59, 2.59, 2.59, 2.59], "Al": [2.99, 2.99, 2.99, 2.99, 2.99, 2.99]}, "next_atom_beyond_those_A": 4.23, "Voronoi_volume_A3": 13.4}, "nearest_atom_to_that_site_now_A": 2.59, "Cu_to_that_A": 2.96, "over_the_lowest_form_eV": {"r²SCAN": 0.3}}], "main_hops": [{"between_forms": ["D", "D"], "atoms_that_move_A": [["Cu", 2.92]], "Cu_at_the_top": {"neighbours_A": {"Ir": [2.33, 2.33, 2.33, 2.33]}, "next_atom_beyond_those_A": 3.28, "Voronoi_volume_A3": 17.4, "Bader_charge_e": 0.21}, "top_over_its_two_ends_eV": {"r²SCAN": [2.12, 2.12]}, "top_over_the_lowest_form_eV": {"r²SCAN": 2.42}}, {"hop": 2, "between_forms": ["B", "D"], "atoms_that_move_A": [["Al", 2.86]], "Al_at_the_top": {"neighbours_A": {"Ir": [2.3, 2.3, 2.32, 2.32]}, "next_atom_beyond_those_A": 3.22, "Voronoi_volume_A3": 17.3, "Bader_charge_e": 2.18}, "top_over_its_two_ends_eV": {"r²SCAN": [2.54, 2.32]}, "top_over_the_lowest_form_eV": {"r²SCAN": 2.61}}], "lowest_route_in_any_direction": {"hops_in_a_repeat": 5, "repeat_A": 2.99, "highest_hop": 2, "migration_barrier_eV": {"r²SCAN": 2.61, "PBEsol": 2.55, "RPBE": 2.3}}}], "at_the_boundary": [{"defect": "Cu in place of Al, with one Al vacancy", "searched": {"PET-MAD": {"starts": 47, "forms": 28, "paths": 46}, "r²SCAN": {"forms": 10, "paths": 5}}, "forms": [{"form": "A", "Cu": {"height_A": 0.06, "neighbours_A": {"Ir": [2.75, 2.76, 2.77, 2.78, 2.79, 2.79, 2.87, 2.97], "Al": [3.11, 3.11, 3.12, 3.12, 3.12, 3.13]}, "next_atom_beyond_those_A": 4.23, "Voronoi_volume_A3": 17.3, "from_the_nearest_Al_site_A": 0.06, "Bader_charge_e": 0.34}, "emptiest_Al_site_before_it_was_emptied": {"height_A": 3.79, "neighbours_A": {"Ir": [2.5, 2.58, 2.58, 2.58, 2.59, 2.6, 2.6, 2.6], "Al": [2.98, 2.98, 2.98, 3.05, 3.05, 3.05]}, "next_atom_beyond_those_A": 4.22, "Voronoi_volume_A3": 13.3}, "nearest_atom_to_that_site_now_A": 2.41, "Cu_to_that_A": 4.46, "over_the_lowest_form_eV": {"r²SCAN": 0.0}}, {"form": "B", "Cu": {"height_A": 0.0, "neighbours_A": {"Ir": [2.73, 2.73, 2.76, 2.76, 2.77, 2.77, 2.93, 2.93], "Al": [3.05, 3.05, 3.06, 3.06, 3.16, 3.16]}, "next_atom_beyond_those_A": 4.11, "Voronoi_volume_A3": 16.9, "from_the_nearest_Al_site_A": 0.06, "Bader_charge_e": 0.33}, "emptiest_Al_site_before_it_was_emptied": {"height_A": 0.0, "neighbours_A": {"Ir": [2.76, 2.76, 2.76, 2.76, 2.76, 2.76, 2.97, 2.97], "Al": [3.13, 3.13, 3.13, 3.13, 3.13, 3.13]}, "next_atom_beyond_those_A": 4.23, "Voronoi_volume_A3": 17.4}, "nearest_atom_to_that_site_now_A": 2.77, "Cu_to_that_A": 4.22, "over_the_lowest_form_eV": {"r²SCAN": 0.09}}, {"form": "C", "Cu": {"height_A": 1.88, "neighbours_A": {"Ir": [2.56, 2.57, 2.58, 2.65, 2.68, 2.68, 2.77], "Al": [3.0, 3.01, 3.06, 3.06, 3.11]}, "next_atom_beyond_those_A": 3.78, "Voronoi_volume_A3": 16.2, "from_the_nearest_Al_site_A": 0.09, "Bader_charge_e": 0.29}, "emptiest_Al_site_before_it_was_emptied": {"height_A": 0.0, "neighbours_A": {"Ir": [2.76, 2.76, 2.76, 2.76, 2.76, 2.76, 2.97, 2.97], "Al": [3.13, 3.13, 3.13, 3.13, 3.13, 3.13]}, "next_atom_beyond_those_A": 4.23, "Voronoi_volume_A3": 17.4}, "nearest_atom_to_that_site_now_A": 2.78, "Cu_to_that_A": 3.06, "over_the_lowest_form_eV": {"r²SCAN": 0.35}}, {"form": "D", "Cu": {"height_A": 0.04, "neighbours_A": {"Ir": [2.73, 2.73, 2.73, 2.79, 2.79, 2.79, 2.92, 2.95], "Al": [3.09, 3.09, 3.09, 3.1, 3.11, 3.11]}, "next_atom_beyond_those_A": 4.23, "Voronoi_volume_A3": 17.1, "from_the_nearest_Al_site_A": 0.04, "Bader_charge_e": 0.36}, "emptiest_Al_site_before_it_was_emptied": {"height_A": 1.96, "neighbours_A": {"Ir": [2.53, 2.53, 2.53, 2.65, 2.65, 2.65, 2.7], "Al": [3.05, 3.05, 3.05, 3.13, 3.13, 3.13]}, "next_atom_beyond_those_A": 3.92, "Voronoi_volume_A3": 15.2}, "nearest_atom_to_that_site_now_A": 2.54, "Cu_to_that_A": 5.25, "over_the_lowest_form_eV": {"r²SCAN": 0.46}}, {"form": "E", "Cu": {"height_A": 0.39, "neighbours_A": {"Al": [2.46, 2.59, 2.59], "Ir": [2.59, 2.59, 2.76, 2.84, 2.84, 3.07]}, "next_atom_beyond_those_A": 3.44, "Voronoi_volume_A3": 17.8, "from_the_nearest_Al_site_A": 1.58, "Bader_charge_e": -0.1}, "emptiest_Al_site_before_it_was_emptied": {"height_A": 0.0, "neighbours_A": {"Ir": [2.76, 2.76, 2.76, 2.76, 2.76, 2.76, 2.97, 2.97], "Al": [3.13, 3.13, 3.13, 3.13, 3.13, 3.13]}, "next_atom_beyond_those_A": 4.23, "Voronoi_volume_A3": 17.4}, "nearest_atom_to_that_site_now_A": 2.32, "Cu_to_that_A": 2.32, "over_the_lowest_form_eV": {"r²SCAN": 0.47}}], "main_hops": [{"between_forms": ["C", "E"], "atoms_that_move_A": [["Cu"]], "Cu_at_the_top": {"height_A": 1.07, "neighbours_A": {"Ir": [2.52, 2.52, 2.57], "Al": [2.69, 2.69]}, "next_atom_beyond_those_A": 2.97, "Voronoi_volume_A3": 17.8, "Bader_charge_e": 0.15}, "top_over_its_two_ends_eV": {"r²SCAN": [0.33, 0.21]}, "top_over_the_lowest_form_eV": {"r²SCAN": 0.68}}, {"hop": 2, "between_forms": ["C", "one that isn't listed"], "atoms_that_move_A": [["Al", 3.03]], "Al_at_the_top": {"height_A": 0.47, "neighbours_A": {"Ir": [2.44, 2.44, 2.79, 2.8, 2.97], "Cu": [2.54], "Al": [2.96, 2.96]}, "next_atom_beyond_those_A": 3.26, "Voronoi_volume_A3": 19.4, "Bader_charge_e": 1.98}, "top_over_the_lowest_form_eV": {"r²SCAN": 1.04}}, {"hop": 3, "between_forms": ["D", "B"], "atoms_that_move_A": [["Al", 3.05]], "Al_at_the_top": {"height_A": 0.57, "neighbours_A": {"Ir": [2.4, 2.4]}, "next_atom_beyond_those_A": 2.75, "Voronoi_volume_A3": 19.8, "Bader_charge_e": 2.04}, "top_over_its_two_ends_eV": {"r²SCAN": [0.66, 1.03]}}], "lowest_route_along_[1-10]": {"hops_in_a_repeat": 10, "repeat_A": {"[1-10]": 2.12, "[11-2]": 3.67}, "highest_hop": 3}, "lowest_route_along_[11-2]": {"hops_in_a_repeat": 10, "repeat_A": {"[1-10]": 2.12, "[11-2]": 3.67}, "highest_hop": 3}}], "result": {"in the perfect crystal": {"migration_barrier_eV": {"r²SCAN": 2.61, "PBEsol": 2.55, "RPBE": 2.3}}, "easiest_top_over_the_lowest_state_in_the_perfect_crystal_eV": {"r²SCAN": 3.76, "PBEsol": 3.7, "RPBE": 3.3}, "with_the_segregation_energy_counted": {"about": "That difference plus the segregation energy is the change in the activation energy of the flux that this defect carries, while it's dilute and in equilibrium with the perfect crystal. A strongly bound one soon fills its sites, and then gains less. Another defect may carry more."}, "log10_rates": {"about": "The common logarithm of (kT/h) exp(−E/kT), per second, with that migration barrier as E. The prefactor is assumed, and entropies and correlation are left out, so it may be off by a few powers of ten. It's for a defect that is already there.", "at_100_C": {"easiest direction": {"r²SCAN": -2.2, "PBEsol": -2.8, "RPBE": -0.9, "spread": 1.9}, "perfect crystal": {"r²SCAN": -22.4, "PBEsol": -21.5, "RPBE": -18.2, "spread": 4.2}}, "at_400_C": {"easiest direction": {"r²SCAN": 4.8, "PBEsol": 4.5, "RPBE": 5.5, "spread": 1.0}, "perfect crystal": {"r²SCAN": -6.4, "PBEsol": -5.9, "RPBE": -4.1, "spread": 2.3}}}}, "structures": {"of": "Cu in place of Al, with one Al vacancy, at the boundary, relaxed in r²SCAN", "cell_A": [[8.4672, 0.0, 0.0], [4.2336, 7.3328, 0.0], [0.0, 0.0, 28.9184]], "boundary_at_z_A": 14.46, "symbols": "Ir Ir Ir Ir Ir Ir Ir Ir Al Al Al Al Al Al Al Al Al Al Al Al Ir Ir Ir Ir Ir Ir Ir Ir Ir Ir Ir Ir Ir Ir Ir Ir Ir Ir Ir Ir Ir Ir Ir Ir Ir Ir Ir Ir Ir Ir Ir Ir Ir Ir Ir Ir Ir Ir Ir Ir Ir Ir Ir Ir Ir Ir Ir Ir Ir Ir Ir Ir Ir Ir Ir Ir Al Al Al Al Al Al Al Al Al Al Al Al Al Al Al Al Al Al Al Al Al Al Al Al Al Al Al Al Al Al Al Al Al Al Al Al Al Al Al Al Al Al Al Al Al Al Al Al Al Al Cu", "lowest_form_A": [[3.18, 3.06, 1.29], [3.18, 3.06, 27.63], [5.29, 6.72, 1.29], [5.29, 6.72, 27.63], [7.41, 3.06, 1.29], [7.41, 3.06, 27.63], [9.53, 6.72, 1.29], [9.53, 6.72, 27.63], [3.18, 0.61, 0.0], [1.06, 1.83, 1.96], [1.06, 1.83, 26.96], [5.29, 4.28, 0.0], [3.18, 5.5, 1.96], [3.18, 5.5, 26.96], [7.41, 0.61, 0.0], [5.29, 1.83, 1.96], [5.29, 1.83, 26.96], [9.53, 4.28, 0.0], [7.41, 5.5, 1.96], [7.41, 5.5, 26.96], [3.18, 0.61, 2.98], [1.06, 1.84, 4.67], [3.18, 3.06, 6.38], [3.18, 0.62, 8.09], [1.06, 1.84, 9.82], [3.18, 3.06, 11.54], [3.17, 0.6, 13.08], [3.18, 0.56, 15.61], [3.18, 3.05, 17.37], [1.07, 1.83, 19.08], [3.18, 0.61, 20.8], [3.18, 3.06, 22.52], [1.06, 1.83, 24.24], [3.18, 0.61, 25.94], [5.29, 4.28, 2.97], [3.18, 5.5, 4.66], [5.29, 6.72, 6.38], [5.28, 4.28, 8.09], [3.18, 5.5, 9.79], [5.3, 6.73, 11.52], [5.32, 4.29, 13.2], [5.32, 4.29, 15.7], [5.3, 6.72, 17.4], [3.18, 5.5, 19.09], [5.29, 4.28, 20.81], [5.29, 6.72, 22.52], [3.18, 5.5, 24.24], [5.29, 4.28, 25.94], [7.41, 0.61, 2.97], [5.29, 1.84, 4.67], [7.41, 3.06, 6.39], [7.41, 0.6, 8.09], [5.3, 1.84, 9.82], [7.41, 3.06, 11.53], [7.41, 0.62, 13.16], [7.41, 0.61, 15.74], [7.41, 3.05, 17.4], [5.29, 1.83, 19.08], [7.41, 0.61, 20.81], [7.41, 3.05, 22.52], [5.29, 1.83, 24.24], [7.41, 0.61, 25.94], [9.52, 4.28, 2.97], [7.41, 5.5, 4.67], [9.53, 6.72, 6.38], [9.54, 4.28, 8.09], [7.41, 5.5, 9.82], [9.52, 6.73, 11.51], [9.49, 4.29, 13.2], [9.51, 4.29, 15.71], [9.53, 6.72, 17.4], [7.41, 5.5, 19.09], [9.53, 4.28, 20.81], [9.53, 6.72, 22.52], [7.41, 5.5, 24.24], [9.53, 4.28, 25.94], [3.18, 3.06, 3.8], [3.18, 0.61, 5.54], [1.06, 1.83, 7.26], [3.18, 3.01, 9.03], [1.08, 1.84, 12.44], [1.09, 1.83, 16.35], [3.18, 0.61, 18.17], [3.18, 3.05, 19.91], [1.06, 1.83, 21.66], [3.18, 0.61, 23.41], [3.18, 3.06, 25.12], [5.29, 6.72, 3.8], [5.29, 4.28, 5.51], [3.18, 5.5, 7.24], [5.34, 6.75, 9.01], [5.29, 4.28, 10.68], [3.17, 5.49, 12.44], [5.25, 6.75, 14.4], [3.18, 5.48, 16.36], [5.3, 4.28, 18.21], [5.3, 6.72, 19.92], [3.18, 5.5, 21.66], [5.29, 4.28, 23.41], [5.29, 6.72, 25.12], [7.41, 3.06, 3.8], [7.41, 0.61, 5.51], [5.29, 1.83, 7.26], [7.41, 3.06, 9.01], [7.41, 0.61, 10.67], [5.27, 1.84, 12.44], [7.41, 3.01, 14.41], [5.27, 1.83, 16.35], [7.41, 0.61, 18.22], [7.41, 3.06, 19.92], [5.29, 1.83, 21.66], [7.41, 0.61, 23.41], [7.41, 3.06, 25.12], [9.52, 6.72, 3.8], [9.53, 4.28, 5.51], [7.41, 5.51, 7.26], [9.48, 6.75, 9.01], [9.53, 4.28, 10.68], [7.41, 5.52, 12.43], [9.57, 6.74, 14.4], [7.41, 5.5, 16.38], [9.52, 4.28, 18.21], [9.53, 6.72, 19.92], [7.41, 5.5, 21.66], [9.53, 4.28, 23.41], [9.53, 6.72, 25.12], [3.18, 3.06, 14.4]], "top_of_the_easiest_route_A": [[3.18, 3.06, 1.29], [3.18, 3.06, 27.63], [5.29, 6.72, 1.29], [5.29, 6.72, 27.63], [7.41, 3.06, 1.29], [7.41, 3.06, 27.63], [9.53, 6.72, 1.29], [9.53, 6.72, 27.63], [3.18, 0.61, 0.0], [1.06, 1.83, 1.96], [1.06, 1.83, 26.96], [5.29, 4.28, 0.0], [3.18, 5.5, 1.96], [3.18, 5.5, 26.96], [7.41, 0.61, 0.0], [5.29, 1.83, 1.96], [5.29, 1.83, 26.96], [9.53, 4.28, 0.0], [7.41, 5.5, 1.96], [7.41, 5.5, 26.96], [3.18, 0.61, 2.98], [1.06, 1.83, 4.67], [3.18, 3.06, 6.38], [3.18, 0.62, 8.09], [1.06, 1.83, 9.81], [3.17, 3.06, 11.47], [3.25, 0.76, 13.18], [3.2, 0.56, 15.69], [3.18, 3.06, 17.36], [1.07, 1.84, 19.1], [3.18, 0.62, 20.82], [3.18, 3.06, 22.53], [1.06, 1.83, 24.25], [3.18, 0.61, 25.94], [5.29, 4.28, 2.97], [3.18, 5.5, 4.67], [5.29, 6.72, 6.39], [5.29, 4.28, 8.09], [3.18, 5.5, 9.81], [5.29, 6.73, 11.55], [5.2, 4.14, 13.19], [5.35, 4.29, 15.69], [5.28, 6.74, 17.42], [3.18, 5.5, 19.1], [5.29, 4.28, 20.82], [5.29, 6.72, 22.53], [3.18, 5.5, 24.25], [5.29, 4.28, 25.94], [7.41, 0.61, 2.98], [5.29, 1.83, 4.66], [7.41, 3.06, 6.39], [7.41, 0.61, 8.1], [5.29, 1.83, 9.79], [7.42, 3.06, 11.5], [7.4, 0.62, 13.23], [7.36, 0.64, 15.72], [7.42, 3.06, 17.43], [5.29, 1.84, 19.09], [7.41, 0.61, 20.82], [7.41, 3.06, 22.53], [5.29, 1.83, 24.25], [7.41, 0.61, 25.94], [9.52, 4.28, 2.97], [7.41, 5.5, 4.67], [9.53, 6.72, 6.39], [9.54, 4.27, 8.09], [7.41, 5.5, 9.81], [9.54, 6.71, 11.5], [9.48, 4.3, 13.18], [9.48, 4.31, 15.72], [9.53, 6.72, 17.43], [7.41, 5.5, 19.13], [9.53, 4.28, 20.82], [9.53, 6.72, 22.53], [7.41, 5.5, 24.25], [9.53, 4.28, 25.94], [3.18, 3.06, 3.79], [3.18, 0.61, 5.5], [1.06, 1.83, 7.25], [3.18, 3.06, 8.98], [3.18, 0.57, 10.7], [1.07, 1.84, 12.53], [1.07, 1.82, 16.32], [3.17, 0.62, 18.21], [3.18, 3.06, 19.91], [1.06, 1.84, 21.67], [3.17, 0.61, 23.42], [3.18, 3.06, 25.13], [5.3, 6.72, 3.79], [5.3, 4.28, 5.5], [3.18, 5.5, 7.25], [5.3, 6.72, 9.01], [5.33, 4.3, 10.7], [3.17, 5.49, 12.52], [6.55, 5.99, 13.89], [3.2, 5.5, 16.32], [5.29, 4.28, 18.22], [5.29, 6.73, 19.93], [3.18, 5.5, 21.67], [5.29, 4.28, 23.42], [5.29, 6.72, 25.13], [7.41, 3.06, 3.79], [7.41, 0.61, 5.5], [5.3, 1.83, 7.24], [7.41, 3.06, 8.99], [7.41, 0.61, 10.71], [5.36, 1.8, 12.41], [7.45, 3.04, 14.4], [5.28, 1.85, 16.37], [7.41, 0.62, 18.23], [7.41, 3.06, 19.94], [5.29, 1.84, 21.67], [7.41, 0.61, 23.42], [7.41, 3.06, 25.13], [9.53, 6.72, 3.79], [9.53, 4.28, 5.5], [7.41, 5.5, 7.27], [9.53, 6.72, 8.99], [9.51, 4.29, 10.7], [9.56, 6.7, 14.4], [7.41, 5.5, 16.52], [9.53, 4.28, 18.22], [9.53, 6.72, 19.93], [7.41, 5.5, 21.68], [9.53, 4.28, 23.42], [9.53, 6.72, 25.13], [3.11, 3.09, 14.49]]}, "run_times": ["search for forms and paths on the learned potential PET-MAD (127 atoms): 599 s on 16 vCPUs (AMD EPYC).", "force constants on the learned potential PET-MAD, from which DFT's optimiser starts, 6 runs (127 atoms): 25 to 145 s each on 8 vCPUs (AMD EPYC, Intel Xeon).", "r²SCAN relaxations of forms, paths and saddles in the DFT code, 6 runs (127 atoms): 16 to 86 s each on one H100.", "search for forms and paths on the learned potential PET-MAD, 7 runs (127 atoms): 3 to 271 s each on 8 vCPUs (AMD EPYC, Intel Xeon).", "r²SCAN single point, with a search for lower electronic states, in the DFT code, 17 runs (127 to 432 atoms): 40 to 118 s each on one H100.", "PBEsol stresses of the perfect crystal, for its lattice, in the DFT code (2 atoms): 8 s on 16 vCPUs (AMD EPYC).", "PBEsol single point, with a search for lower electronic states, in the DFT code, 6 runs (127 to 128 atoms): 21 to 28 s each on one H100.", "RPBE stresses of the perfect crystal, for its lattice, in the DFT code (2 atoms): 8 s on 16 vCPUs (AMD EPYC).", "RPBE single point, with a search for lower electronic states, in the DFT code, 6 runs (127 to 128 atoms): 20 to 42 s each on one H100.", "r²SCAN single point, with a search for lower electronic states, in the DFT code (128 atoms): 44 s on one H200.", "r²SCAN relaxations of forms, paths and saddles in the DFT code, 6 runs (127 atoms): 268 to 719 s each on 8 vCPUs (AMD EPYC 9755, Intel Xeon 6975P-C).", "r²SCAN single point, with a search for lower electronic states, in the DFT code (128 atoms): 322 s on 16 vCPUs (AMD EPYC).", "r²SCAN relaxation (127 atoms): 92 s on 8 vCPUs (AMD EPYC).", "r²SCAN relaxation (431 atoms): 28 s on one H100."]}